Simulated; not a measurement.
{"series": "Reactions of HCl, by its H–Cl, at models of a dielectric's sites", "what_changes": "the site", "about": "These values are gathered from the members' own records, and the series may have further members that aren't given here. A pair of members is compared in the methods that have both. The methods disagree on it if two put it in opposite orders, each by more than any stated margin, and it's otherwise too close to tell if one is within that margin. Signs are counted likewise. A percentage is null where the mean size is within the margin. Agreement between methods doesn't show that they're right.", "quantities": [{"quantity": "the reaction's enthalpy at 298 K, in kJ/mol", "methods_and_checks": ["Single points in def2-TZVPD in PySCF, on ωB97X-D3(BJ) structures (or in a few cases ωB97X-V's) that the learned potential OrbMol-v2 proposed, with harmonic thermal terms. Each is one reaction of free molecules in the gas, which was listed by rule, and the pair may react faster in another way. Against measurements on small molecules, ωB97M-V missed three of our five marks. Its reaction enthalpies are off by 7 kJ/mol on average (8%) in 27 cases with no transition metal, which passed, and by 20 (24%) in 14 with one, which missed. Its 16 rates of abstraction are off threefold on average, which passed. Its 12 other rates are off twentyfold, and their changes between like cases by 106%, which missed. The worst are its only two of transition metals: Ti(NMe2)4 with NH3 is ten million times too slow, for no known reason, and Fe(CO)4 with H2, which changes spin, 20,000 times too fast. Its 20 activation energies are off by 7 kJ/mol (42%), which missed. In that order CCSD(T), which lacks that Ti case, is off by 6%, 16%, elevenfold, eightfold and 21%. Four more cases have no calculated rate. Nearly all the rates are of silanes and germanes, and none is of Mo, W, Ru, Rh or Ir, nor of an exchange between centres, a silylation, an addition to an oxo or a transfer of O. The second reactant is a small molecule that stands for one site of a surface, and its other groups only cap the bonds that would go on into the solid. It's free in the gas, so it lacks the solid's stiffness, crowding and neighbouring sites, and a cap that bends round and binds can set a value or a trend. Each molecule is taken as a monomer, though some dimerise, as many of Al's do. No site's model was checked against a measurement on a surface. So a small difference between two sites may be chance."], "members": [{"member": "a K centre, which is a threefold Si with an unpaired electron (silicon nitride, as Si(NH2)3): HCl + Si(NH2)3 → H + SiCl(NH2)3", "ωB97M-V": -78.2, "PW6B95-D3(BJ)": -66.3, "PBE0-D3(BJ)": -67.0, "r²SCAN-D4": -61.2}, {"member": "a carbosilane ring of two Si (a low-k SiOCH, as cyclo[CH2SiH2CH2SiH2]), at its Si–C: HCl + cyclo[CH2SiH2CH2SiH2] → CH3SiH2CH2SiH2Cl", "ωB97M-V": -175.8, "PW6B95-D3(BJ)": -172.0, "PBE0-D3(BJ)": -174.3, "r²SCAN-D4": -178.0}, {"member": "a fluoride (silica, as SiF(OSiH3)3), at its Si–F: HCl + SiF(OSiH3)3 → HF + SiCl(OSiH3)3", "ωB97M-V": 52.6, "PW6B95-D3(BJ)": 53.3, "PBE0-D3(BJ)": 46.4, "r²SCAN-D4": 54.3}, {"member": "a hydride (silica, as SiH(OSiH3)3), at its Si–H: HCl + SiH(OSiH3)3 → H2 + SiCl(OSiH3)3", "ωB97M-V": -93.1, "PW6B95-D3(BJ)": -91.5, "PBE0-D3(BJ)": -91.4, "r²SCAN-D4": -100.3}, {"member": "a hydride on nitride (silicon nitride, as SiH(NH2)3), at its Si–H: HCl + SiH(NH2)3 → H2 + SiCl(NH2)3", "ωB97M-V": -105.3, "PW6B95-D3(BJ)": -105.2, "PBE0-D3(BJ)": -103.3, "r²SCAN-D4": -110.7}, {"member": "a lone silanol (silica, as Si(OH)(OSiH3)3), at its Si–OH: HCl + Si(OH)(OSiH3)3 → H2O + SiCl(OSiH3)3", "ωB97M-V": 13.7, "PW6B95-D3(BJ)": 12.2, "PBE0-D3(BJ)": 8.3, "r²SCAN-D4": 13.7}, {"member": "a methoxy group (silica, as Si(OCH3)(OSiH3)3), at its C–OSi(OSiH3)3: HCl + Si(OCH3)(OSiH3)3 → Si(OH)(OSiH3)3 + CH3Cl", "ωB97M-V": -21.9, "PW6B95-D3(BJ)": -22.6, "PBE0-D3(BJ)": -23.9, "r²SCAN-D4": -22.9}, {"member": "a methoxy group (silica, as Si(OCH3)(OSiH3)3), at its Si–OCH3: HCl + Si(OCH3)(OSiH3)3 → CH3OH + SiCl(OSiH3)3", "ωB97M-V": 19.4, "PW6B95-D3(BJ)": 16.9, "PBE0-D3(BJ)": 13.2, "r²SCAN-D4": 18.4}, {"member": "a methyl (a low-k SiOCH, as Si(CH3)(OSiH3)3), at its Si–CH3: HCl + Si(CH3)(OSiH3)3 → CH4 + SiCl(OSiH3)3", "ωB97M-V": -91.1, "PW6B95-D3(BJ)": -92.7, "PBE0-D3(BJ)": -90.3, "r²SCAN-D4": -96.1}, {"member": "a silanone, which is an Si=O (silica, as Si(O)(OSiH3)2), at its Si–O: HCl + Si(O)(OSiH3)2 → SiCl(OH)(OSiH3)2", "ωB97M-V": -284.2, "PW6B95-D3(BJ)": -281.2, "PBE0-D3(BJ)": -289.5, "r²SCAN-D4": -283.4}, {"member": "a silazane ring of two Si (silicon nitride, as cyclo[NHSiH2NHSiH2]), at its Si–N: HCl + cyclo[NHSiH2NHSiH2] → NH2SiH2NHSiH2Cl", "note": "Its own record has doubts.", "ωB97M-V": -133.0, "PW6B95-D3(BJ)": -127.2, "PBE0-D3(BJ)": -135.6, "r²SCAN-D4": -137.2}, {"member": "a siloxane ring of four Si (silica, as cyclo[OSiH2OSiH2OSiH2OSiH2]), at its Si–O: HCl + cyclo[OSiH2OSiH2OSiH2OSiH2] → HOSiH2OSiH2OSiH2OSiH2Cl", "note": "Its own record has doubts.", "ωB97M-V": 8.0, "PW6B95-D3(BJ)": 4.2, "PBE0-D3(BJ)": 4.2, "r²SCAN-D4": 8.4}, {"member": "a siloxane ring of three Si (silica, as cyclo[OSiH2OSiH2OSiH2]), at its Si–O: HCl + cyclo[OSiH2OSiH2OSiH2] → HOSiH2OSiH2OSiH2Cl", "note": "Its own record has doubts.", "ωB97M-V": -7.0, "PW6B95-D3(BJ)": -6.5, "PBE0-D3(BJ)": -14.2, "r²SCAN-D4": -10.2}, {"member": "a siloxane ring of two Si (silica, as cyclo[OSiH2OSiH2]), at its Si–O: HCl + cyclo[OSiH2OSiH2] → HOSiH2OSiH2Cl", "note": "Its own record has doubts.", "ωB97M-V": -118.7, "PW6B95-D3(BJ)": -115.1, "PBE0-D3(BJ)": -123.6, "r²SCAN-D4": -122.3}, {"member": "a twofold Si, which is a silylene (silica, as SiH3OSiOSiH3): HCl + SiH3OSiOSiH3 → SiHCl(OSiH3)2", "ωB97M-V": -239.3, "PW6B95-D3(BJ)": -242.7, "PBE0-D3(BJ)": -252.7, "r²SCAN-D4": -263.8}, {"member": "an E′ centre, which is a threefold Si with an unpaired electron (silica, as Si(OSiH3)3): HCl + Si(OSiH3)3 → H + SiCl(OSiH3)3", "ωB97M-V": -77.9, "PW6B95-D3(BJ)": -66.5, "PBE0-D3(BJ)": -67.6, "r²SCAN-D4": -60.5}, {"member": "an amino group (silicon nitride, as Si(NH2)4), at its Si–NH2: HCl + Si(NH2)4 → NH3 + SiCl(NH2)3", "note": "Its own record has doubts.", "ωB97M-V": -41.0, "PW6B95-D3(BJ)": -43.7, "PBE0-D3(BJ)": -44.3, "r²SCAN-D4": -43.3}, {"member": "an amino group on oxide (silicon oxynitride, as Si(NH2)(OSiH3)3), at its Si–NH2: HCl + Si(NH2)(OSiH3)3 → NH3 + SiCl(OSiH3)3", "note": "Its own record has doubts.", "ωB97M-V": -28.9, "PW6B95-D3(BJ)": -31.2, "PBE0-D3(BJ)": -31.6, "r²SCAN-D4": -31.8}, {"member": "an oxygen vacancy, which is an Si–Si bond (silica, as Si(OH)3(Si(OH)3)), at its Si–Si(OH)3: HCl + Si(OH)3(Si(OH)3) → SiH(OH)3 + SiCl(OH)3", "ωB97M-V": -124.9, "PW6B95-D3(BJ)": -119.2, "PBE0-D3(BJ)": -112.5, "r²SCAN-D4": -122.3}], "agreement": {"margin": 4.0, "all methods": {"on_each_member's_sign": {"agree": 19, "disagree": 0}, "on_each_pair's_order": {"agree": 168, "disagree": 1, "too_close_to_tell": 2}}, "PW6B95-D3(BJ) against ωB97M-V": {"on_each_member's_sign": {"agree": 19, "disagree": 0}, "on_each_pair's_order": {"agree": 169, "disagree": 0, "too_close_to_tell": 2}, "mean_difference": 1.56, "mean_absolute_difference_as_percent_of_the_mean_size": 3.9, "mean_absolute_difference_in_changes_between_members_as_percent_of_their_mean_size": 5.1}, "PBE0-D3(BJ) against ωB97M-V": {"on_each_member's_sign": {"agree": 19, "disagree": 0}, "on_each_pair's_order": {"agree": 168, "disagree": 1, "too_close_to_tell": 2}, "mean_difference": -1.22, "mean_absolute_difference_as_percent_of_the_mean_size": 6.0, "mean_absolute_difference_in_changes_between_members_as_percent_of_their_mean_size": 7.3}, "r²SCAN-D4 against ωB97M-V": {"on_each_member's_sign": {"agree": 19, "disagree": 0}, "on_each_pair's_order": {"agree": 168, "disagree": 0, "too_close_to_tell": 3}, "mean_difference": -1.19, "mean_absolute_difference_as_percent_of_the_mean_size": 6.0, "mean_absolute_difference_in_changes_between_members_as_percent_of_their_mean_size": 8.4}}}, {"quantity": "the enthalpy of the fastest path's highest saddle over the free reactants at 298 K, in kJ/mol", "methods_and_checks": ["Single points in def2-TZVPD in PySCF, on ωB97X-D3(BJ) structures (or in a few cases ωB97X-V's) that the learned potential OrbMol-v2 proposed, with harmonic thermal terms. Each is one reaction of free molecules in the gas, which was listed by rule, and the pair may react faster in another way. Against measurements on small molecules, ωB97M-V missed three of our five marks. Its reaction enthalpies are off by 7 kJ/mol on average (8%) in 27 cases with no transition metal, which passed, and by 20 (24%) in 14 with one, which missed. Its 16 rates of abstraction are off threefold on average, which passed. Its 12 other rates are off twentyfold, and their changes between like cases by 106%, which missed. The worst are its only two of transition metals: Ti(NMe2)4 with NH3 is ten million times too slow, for no known reason, and Fe(CO)4 with H2, which changes spin, 20,000 times too fast. Its 20 activation energies are off by 7 kJ/mol (42%), which missed. In that order CCSD(T), which lacks that Ti case, is off by 6%, 16%, elevenfold, eightfold and 21%. Four more cases have no calculated rate. Nearly all the rates are of silanes and germanes, and none is of Mo, W, Ru, Rh or Ir, nor of an exchange between centres, a silylation, an addition to an oxo or a transfer of O. The second reactant is a small molecule that stands for one site of a surface, and its other groups only cap the bonds that would go on into the solid. It's free in the gas, so it lacks the solid's stiffness, crowding and neighbouring sites, and a cap that bends round and binds can set a value or a trend. Each molecule is taken as a monomer, though some dimerise, as many of Al's do. No site's model was checked against a measurement on a surface. So a small difference between two sites may be chance."], "members": [{"member": "a K centre, which is a threefold Si with an unpaired electron (silicon nitride, as Si(NH2)3): HCl + Si(NH2)3 → H + SiCl(NH2)3", "ωB97M-V": 31.2, "PW6B95-D3(BJ)": 24.8, "PBE0-D3(BJ)": 18.4, "r²SCAN-D4": 11.0}, {"member": "a carbosilane ring of two Si (a low-k SiOCH, as cyclo[CH2SiH2CH2SiH2]), at its Si–C: HCl + cyclo[CH2SiH2CH2SiH2] → CH3SiH2CH2SiH2Cl", "ωB97M-V": 109.7, "PW6B95-D3(BJ)": 104.5, "PBE0-D3(BJ)": 95.0, "r²SCAN-D4": 92.7}, {"member": "a fluoride (silica, as SiF(OSiH3)3), at its Si–F: HCl + SiF(OSiH3)3 → HF + SiCl(OSiH3)3", "ωB97M-V": 155.5, "PW6B95-D3(BJ)": 155.6, "PBE0-D3(BJ)": 150.1, "r²SCAN-D4": 148.8}, {"member": "a hydride (silica, as SiH(OSiH3)3), at its Si–H: HCl + SiH(OSiH3)3 → H2 + SiCl(OSiH3)3", "ωB97M-V": 129.8, "PW6B95-D3(BJ)": 123.3, "PBE0-D3(BJ)": 117.7, "r²SCAN-D4": 111.6}, {"member": "a hydride on nitride (silicon nitride, as SiH(NH2)3), at its Si–H: HCl + SiH(NH2)3 → H2 + SiCl(NH2)3", "ωB97M-V": 86.6, "PW6B95-D3(BJ)": 79.6, "PBE0-D3(BJ)": 73.5, "r²SCAN-D4": 66.7}, {"member": "a lone silanol (silica, as Si(OH)(OSiH3)3), at its Si–OH: HCl + Si(OH)(OSiH3)3 → H2O + SiCl(OSiH3)3", "ωB97M-V": 76.8, "PW6B95-D3(BJ)": 74.5, "PBE0-D3(BJ)": 73.0, "r²SCAN-D4": 75.8}, {"member": "a methoxy group (silica, as Si(OCH3)(OSiH3)3), at its C–OSi(OSiH3)3: HCl + Si(OCH3)(OSiH3)3 → Si(OH)(OSiH3)3 + CH3Cl", "ωB97M-V": 226.5, "PW6B95-D3(BJ)": 218.1, "PBE0-D3(BJ)": 219.3, "r²SCAN-D4": 201.1}, {"member": "a methoxy group (silica, as Si(OCH3)(OSiH3)3), at its Si–OCH3: HCl + Si(OCH3)(OSiH3)3 → CH3OH + SiCl(OSiH3)3", "ωB97M-V": 64.7, "PW6B95-D3(BJ)": 62.2, "PBE0-D3(BJ)": 62.0, "r²SCAN-D4": 64.5}, {"member": "a methyl (a low-k SiOCH, as Si(CH3)(OSiH3)3), at its Si–CH3: HCl + Si(CH3)(OSiH3)3 → CH4 + SiCl(OSiH3)3", "ωB97M-V": 153.3, "PW6B95-D3(BJ)": 148.4, "PBE0-D3(BJ)": 144.8, "r²SCAN-D4": 140.7}, {"member": "a silanone, which is an Si=O (silica, as Si(O)(OSiH3)2), at its Si–O: HCl + Si(O)(OSiH3)2 → SiCl(OH)(OSiH3)2", "note": "Its path has no saddle, so no barrier was found beyond the reaction's own enthalpy."}, {"member": "a silazane ring of two Si (silicon nitride, as cyclo[NHSiH2NHSiH2]), at its Si–N: HCl + cyclo[NHSiH2NHSiH2] → NH2SiH2NHSiH2Cl", "note": "Its own record has doubts.", "ωB97M-V": 17.3, "PW6B95-D3(BJ)": 17.5, "PBE0-D3(BJ)": 11.4, "r²SCAN-D4": 14.3}, {"member": "a siloxane ring of four Si (silica, as cyclo[OSiH2OSiH2OSiH2OSiH2]), at its Si–O: HCl + cyclo[OSiH2OSiH2OSiH2OSiH2] → HOSiH2OSiH2OSiH2OSiH2Cl", "note": "Its own record has doubts.", "ωB97M-V": 78.4, "PW6B95-D3(BJ)": 76.3, "PBE0-D3(BJ)": 68.4, "r²SCAN-D4": 72.3}, {"member": "a siloxane ring of three Si (silica, as cyclo[OSiH2OSiH2OSiH2]), at its Si–O: HCl + cyclo[OSiH2OSiH2OSiH2] → HOSiH2OSiH2OSiH2Cl", "note": "Its own record has doubts.", "ωB97M-V": 79.8, "PW6B95-D3(BJ)": 78.1, "PBE0-D3(BJ)": 69.8, "r²SCAN-D4": 73.6}, {"member": "a siloxane ring of two Si (silica, as cyclo[OSiH2OSiH2]), at its Si–O: HCl + cyclo[OSiH2OSiH2] → HOSiH2OSiH2Cl", "note": "Its own record has doubts.", "ωB97M-V": 36.1, "PW6B95-D3(BJ)": 33.9, "PBE0-D3(BJ)": 24.5, "r²SCAN-D4": 24.8}, {"member": "a twofold Si, which is a silylene (silica, as SiH3OSiOSiH3): HCl + SiH3OSiOSiH3 → SiHCl(OSiH3)2", "ωB97M-V": 55.7, "PW6B95-D3(BJ)": 42.9, "PBE0-D3(BJ)": 27.7, "r²SCAN-D4": 10.4}, {"member": "an E′ centre, which is a threefold Si with an unpaired electron (silica, as Si(OSiH3)3): HCl + Si(OSiH3)3 → H + SiCl(OSiH3)3", "ωB97M-V": 34.1, "PW6B95-D3(BJ)": 28.2, "PBE0-D3(BJ)": 21.5, "r²SCAN-D4": 16.0}, {"member": "an amino group on oxide (silicon oxynitride, as Si(NH2)(OSiH3)3), at its Si–NH2: HCl + Si(NH2)(OSiH3)3 → NH3 + SiCl(OSiH3)3", "note": "Its own record has doubts.", "ωB97M-V": 1.5, "PW6B95-D3(BJ)": -1.7, "PBE0-D3(BJ)": -3.3, "r²SCAN-D4": -0.7}, {"member": "an oxygen vacancy, which is an Si–Si bond (silica, as Si(OH)3(Si(OH)3)), at its Si–Si(OH)3: HCl + Si(OH)3(Si(OH)3) → SiH(OH)3 + SiCl(OH)3", "ωB97M-V": 81.2, "PW6B95-D3(BJ)": 72.9, "PBE0-D3(BJ)": 62.1, "r²SCAN-D4": 46.0}], "agreement": {"margin": 4.0, "all methods": {"on_each_member's_sign": {"agree": 16, "disagree": 0, "too_close_to_tell": 1}, "on_each_pair's_order": {"agree": 116, "disagree": 7, "too_close_to_tell": 13}}, "PW6B95-D3(BJ) against ωB97M-V": {"on_each_member's_sign": {"agree": 16, "disagree": 0, "too_close_to_tell": 1}, "on_each_pair's_order": {"agree": 125, "disagree": 0, "too_close_to_tell": 11}, "mean_difference": -4.65, "mean_absolute_difference_as_percent_of_the_mean_size": 5.6, "mean_absolute_difference_in_changes_between_members_as_percent_of_their_mean_size": 6.0}, "PBE0-D3(BJ) against ωB97M-V": {"on_each_member's_sign": {"agree": 16, "disagree": 0, "too_close_to_tell": 1}, "on_each_pair's_order": {"agree": 123, "disagree": 1, "too_close_to_tell": 12}, "mean_difference": -10.7, "mean_absolute_difference_as_percent_of_the_mean_size": 12.9, "mean_absolute_difference_in_changes_between_members_as_percent_of_their_mean_size": 10.5}, "r²SCAN-D4 against ωB97M-V": {"on_each_member's_sign": {"agree": 16, "disagree": 0, "too_close_to_tell": 1}, "on_each_pair's_order": {"agree": 116, "disagree": 7, "too_close_to_tell": 13}, "mean_difference": -14.6, "mean_absolute_difference_as_percent_of_the_mean_size": 17.5, "mean_absolute_difference_in_changes_between_members_as_percent_of_their_mean_size": 21.5}}}]}